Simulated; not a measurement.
{"formula": "W13Mn3", "space_group": "Amm2", "property": "magnetocrystalline anisotropy and orbital moments", "method": {"name": "r²SCAN with spin–orbit coupling, in the projected form, by second variation, summed by tetrahedra, without the spins' canting", "program": "dft", "known_error": "On 20 ferromagnetic metals in our tests, given their measured structures and orders, it had the measured easy direction for 16 and the anisotropy constant within a factor of two for 10, but another order can reverse its sign. r²SCAN has no unique form for spins that can tilt. On 60 random magnets with small cells, in the DFT code but with smearing, older PAW data and coarser k-meshes, the spin–orbit part in its multicollinear form, which we trust less, differed from the projected form's by a median of 21%, and had the other sign for 6."}, "notes": ["The anisotropy field is 2K/M, the magnetic hardness is √(K/μ₀M²), and the bound on the energy product is for a coercivity as large as that field.", "With so heavy an element, second variation can be a third off a self-consistent result.", "The anisotropy is for 0 K, and includes the dipolar energy. We haven't tested the orbital moments against measurements.", "An element's sites are numbered as they come in the structure.", "The remaining notes are on the crystal's structure and ground state.", "r²SCAN can give a metal moments that are too large, or that the real one lacks, and can choose the wrong order."], "values": {"anisotropy_constant_MJ_per_m3": 6.9, "anisotropy_energy_meV_per_magnetic_atom": 3.5, "easy_axis": "b", "hard_axis": "c", "direction_is_clear_of_the_k_point_error": true, "anisotropy_field_T": 59, "magnetic_hardness_parameter": 10.03, "bound_on_the_energy_product_kJ_per_m3": 17, "spin_magnetisation_T": 0.29, "orbital_moments_μB": {"spins along b": {"W1": 0.013, "W2": 0.02, "W3": 0.013, "W4": 0.012, "W5": -0.005, "W6": -0.002, "W7": 0.003, "Mn1": 0.078, "Mn2": 0.077}, "spins along a": {"W1": 0.004, "W2": 0.011, "W3": -0.001, "W4": 0.017, "W5": -0.002, "W6": -0.008, "W7": 0.001, "Mn1": 0.084, "Mn2": 0.088}}}, "structure": {"cell": {"a": 6.29, "b": 8.809, "c": 8.863}, "sites": [["W", "2a", 0, 0, -0.0044], ["W", "2a", 0, 0, 0.5], ["W", "2b", 0.5, 0, 0.4973], ["W", "4c", 0.2517, 0, 0.2448], ["W", "4d", 0, 0.2509, 0.2466], ["W", "4e", 0.5, 0.2533, 0.2476], ["W", "8f", 0.2501, 0.251, 0.496], ["Mn", "2b", 0.5, 0, -0.0054], ["Mn", "4c", 0.2482, 0, 0.7458]], "relaxed_in": "r²SCAN", "starting_structure": "a guess, made by putting other elements into a known structure and scaling its cell"}, "ground_state": {"method": "r²SCAN", "program": "dft", "energy_above_hull_meV_per_atom": 113, "magnetic_order": "ferromagnetic"}, "notes_on_the_results": {"notes": ["Spin–orbit coupling is added to the collinear state by second variation. In r²SCAN the spin moments within atomic spheres are W1 −0.13, W2 −0.15, W3 −0.22, W5 −0.21, W6 −0.18, W7 −0.03, Mn1 2.88, Mn2 2.78 μB.", "The easiest direction is b. Spins along a cost 3.53 meV per magnetic atom more, and along c, the hardest, 4.25. The barrier between the first two is K = 6.90 MJ/m³, to within about 0.21 from the k-points and how they are summed.", "In meV per magnetic atom, the energy along a less that along b is made of +3.65 from spin–orbit coupling in second variation with smearing, −0.09 from removing the smearing and −0.04 from the dipolar fields between the atoms (without a sample's shape). Half the change in each element's spin–orbit energy is W +3.46, Mn +0.08. That splits what two elements cause together equally between them, and would add up to the first part if second order were exact.", "Orbital moments are means over a site's atoms, projected on orthogonalised (Löwdin) atomic orbitals, in second variation, and positive where parallel to the atom's spin.", "The dipolar part is summed over the spin density of the run without spin–orbit coupling. It leaves out each atom's field on itself, taking an atom to be all the points that lie nearest to it.", "In its projected form, r²SCAN sees the spin density only along the direction that is being tested, so a tilt of the spins away from that direction has no exchange field. Symmetry lets the spins cant when they lie along some of these directions. The projected form leaves out the energy of that canting, which can exceed the whole anisotropy, and reverse its sign.", "The finest k-mesh has 1,728 points. The directions' energies are summed on it by tetrahedra, which have no smearing but converge more slowly with the k-mesh. The density, the spin and orbital moments and the elements' shares have a Gaussian smearing of 0.1 eV. The PAW data and the cutoff, of 528 eV, are the defaults of the DFT code."]}, "run_times": {"this_property": ["r²SCAN single point (16 atoms, 216 k-points, spin-polarised): 90 s on 8 vCPUs (Intel Xeon).", "NumPy and SciPy, dipolar sum over the spin density: 12 s on 8 vCPUs (Intel Xeon).", "r²SCAN single point with force-theorem magnetic anisotropy, continued from the converged state (16 atoms, 216 k-points, 1,728-point k-mesh for the non-self-consistent bands, spin-polarised): 20 min on 8 vCPUs (Intel Xeon).", "Together these used 2.9 vCPU-hours."]}}